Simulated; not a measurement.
{"formula": "Na3GeS3", "space_group": "P2_1/c", "property": "Bader charges", "method": {"name": "r²SCAN, with Bader's analysis of the density", "program": "our DFT code", "known_error": "In our tests on over 100 crystals, our DFT code's and VASP's mean charges of an element differed by 0.01 e in the median, and by about 0.3 e at most, in perchlorates, where our DFT code's match a calculation with all the electrons."}, "notes": ["A Bader charge is not an oxidation state: in a salt it's usually smaller, and in an alloy it also counts how the atoms share the space.", "Our own script averages the atoms' charges, and gives any maximum of the density on a bond between two like atoms of a non-metal or metalloid to those atoms.", "The remaining notes are on the crystal's structure and ground state.", "The gap in r²SCAN is typically 20 to 30% too narrow, by our tests."], "caution": "The crystal's structure or ground state is in some doubt; see the notes after the results.", "structure": {"cell": {"a": 8.117, "b": 11.35, "c": 7.843, "beta": 119}, "sites": [["Na", "4e", 0.0012, 0.1706, 0.0213], ["Na", "4e", 0.2269, 0.0621, 0.5053], ["Na", "4e", 0.4672, 0.7253, 0.2125], ["Ge", "4e", 0.3369, 0.0094, 0.9617], ["S", "4e", 0.165, 0.6168, 0.2263], ["S", "4e", 0.2544, 0.1952, 0.8683], ["S", "4e", 0.3248, 0.5324, 0.7306]], "relaxed_in": "r²SCAN", "starting_structure": "a guess, made by putting other elements into another crystal's structure, and relaxing or resizing it with learned potentials"}, "values": {"mean_charges_e": {"Na": 0.86, "Ge": 1.05, "S": -1.22}, "mean_basin_volumes_Å3": {"Na": 10.0, "Ge": 14.5, "S": 37.8}}, "ground_state": {"method": "r²SCAN", "program": "our DFT code", "energy_above_hull_meV_per_atom": 0, "magnetic_order": "none"}, "notes_on_the_results": {"notes": ["The remaining notes are on the crystal's structure and ground state.", "Learned potentials relaxed some other structures of this formula and put them higher, and DFT didn't calculate them, so one may still be lower."]}, "run_times": {"this_property": ["Our DFT code, r²SCAN single point with Bader charges (28 atoms, 60 k-points): 33 s on 16 vCPUs (Intel Xeon)."]}}